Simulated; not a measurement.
{"formula": "Cu2ZnF8", "space_group": "P4/mcc", "property": "elastic stiffness", "method": {"name": "r²SCAN, from the stresses under small strains with the atoms relaxed, at 0 K", "program": "dft", "known_error": "In our tests of r²SCAN on semiconductors and insulators without moments, the bulk modulus was typically 6% from the measured one (167 crystals), and the shear modulus 4%, mostly too high (57)."}, "notes": ["The remaining notes are on the crystal's structure and ground state.", "In our tests on oxides and fluorides of Cu or Ag that is beyond divalent, the gap in r²SCAN was typically 45 to 65% narrower than HSE06's, which may itself be too wide."], "caution": "Some of these results are doubtful; see the notes after them.", "structure": {"cell": {"a": 5.22, "c": 9.495}, "sites": [["Zn", "2a", 0, 0, 0.25], ["Cu", "4e", 0, 0.5, 0], ["F", "16n", 0.1532, 0.3113, 0.1286]], "relaxed_in": "r²SCAN", "starting_structure": "a guess, made by putting other elements into a known structure and scaling its cell"}, "values": {"bulk_modulus_GPa": null, "shear_modulus_GPa": null, "young_modulus_GPa": null, "poisson_ratio": null, "elastically_stable": null, "elastic_constants_GPa": null, "density_g_per_cm3": 4.42}, "ground_state": {"method": "r²SCAN", "program": "dft", "energy_above_hull_meV_per_atom": 125, "magnetic_order": "none"}, "notes_on_the_results": {"notes": ["A strain of about 1% moves atoms by up to 0.25 Å, too far for the stresses to be taken as linear in it, so there are no reliable elastic constants. The crystal is very soft along that motion, or unstable. Atoms of the site F move furthest, one of them roughly along [01−1], under the strain ε₂ = −1%, ε₅ = +1.5% (x along a and y in the plane of a and b).", "A linear fit to the stresses all the same gives, in GPa, C₁₁ = 62.5, C₁₂ = 29.6, C₁₃ = 30.3, C₃₃ = 150, C₄₄ = −1.8, C₆₆ = 31.1 (atoms relaxed under strains of about 1%, x along a and y in the plane of a and b). By those the crystal would be mechanically unstable, but such a fit can't show that it is. These numbers may be far off, and don't count as results.", "The remaining notes are on the crystal's structure and ground state.", "Another structure of this formula, one built by analogy with a form of ZnAu₂F₈, in space group P2_1/c, lies 31 meV per atom below the crystal."]}, "run_times": {"this_property": ["r²SCAN relaxation in a fixed cell for the elastic constants, 4 runs (22 atoms, 64 k-points): from 6 s (4 steps) to 40 s (7 steps) on 16 vCPUs, summing to 95 s."]}}